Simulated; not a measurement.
{"material": "I4₁/a NbO₂(101) on Fd-3m Si(111)", "family": "junctions of semiconductors and insulators", "design": {"substrate": "Si", "film": "NbO2", "fit": 1}, "method": "One abrupt interface between two stoichiometric slabs in vacuum, at 0 K, with the film strained to the substrate. Indices are on the axes of each space group's standard setting. Each crystal was relaxed beforehand in r²SCAN+rVV10 in VASP. The learned potential PET-MAD ranked its faces and endings, and with D3 chose the arrangement, and but for magnetic metals and some other magnets set the film's thinning and inner displacements and each slab's far face, which DFT holds as they are. r²SCAN+rVV10 in our DFT code (PAW, 480 eV, dipole correction) relaxed up to 6 Å on each side of the interface, and the same atoms of each slab alone, for up to three pairs of endings. The values are those of the pair with the highest work of separation less the cost of its two cuts, which is the potential's less what the bare slabs gain in DFT. Band edges are those of the unstrained bulk crystals in HSE06, plus any spin–orbit shift from r²SCAN in VASP, lined up by the atoms' potentials in each slab's middle, and followed to the interface along any field there.", "check_against_measurements": {"summary": "The valence offsets were compared with published measurements on 103 pairs, whatever face was measured, and the conduction offsets on 40, many of them derived from measured gaps. They were 0.91 and 0.93 eV off (root mean square). Half of the valence offsets were within 0.38 eV, but 19 missed by over 1 eV, and the worst by 3.9 eV. Sorted afterwards, those with a face that is said to be made neutral by a partly filled plane, or with a warning of a field, did no better than predicting no change, and those with a gap of over 6 eV were about 1.2 eV off. The work and the dipole are unchecked. About a fifth of the library was added after this comparison: most of its magnets, ordered alloys and semimetals, every crystal of over 24 atoms, and those with Pr, Nd or a noble gas.", "properties": {"valence offset": {"bar": "missed, with a mean error in a change of 0.92 eV, against a bar of 0.35 and 1.76 for predicting no change", "least_change_taken_as_resolved": "0.95 eV"}, "conduction offset": {"bar": "missed, with a mean error in a change of 0.70 eV, against a bar of 0.35 and 1.42 for predicting no change", "least_change_taken_as_resolved": "0.95 eV"}}}, "warnings": ["Only those faces of NbO₂ that have small cells were tried, so it may have one of lower energy.", "Nothing tests how far the two crystals would react in time, or whether this interface could be grown. Other faces, endings or oxygen contents can give very different values."], "caution": "Some of these results are doubtful; see the notes after them.", "substrate": {"formula": "Si", "space_group": "Fd-3m", "lattice_lengths_A": [5.431, 5.431, 5.431], "face": "(111)", "cells_in_the_ending": 1, "outer_planes_before_relaxing": "Si, Si at 0.8 Å", "hse06_gap_eV": 1.12, "r2scan_rvv10_gap_without_spin_orbit_coupling_eV": 0.72, "spin_orbit_coupling_included": false}, "film": {"formula": "NbO2", "space_group": "I4_1/a", "lattice_lengths_A": [13.685, 13.685, 5.986], "face": "(101)", "cells_in_the_ending": 1, "outer_planes_before_relaxing": "O₂, Nb₂O₄ at 0.8 Å, Nb₂ at 1.0 Å, O₄ at 1.5 Å (the cut goes through a plane of O₃, and leaves it partly filled, with O₂)", "on_the_relaxed_bare_face": "each element's outermost atom lies at a depth of 0.0 Å for O and 0.9 Å for Nb", "note": "The lattice lengths are the unstrained crystal's, and the bare levels the strained film's.", "hse06_gap_eV": 1.52, "r2scan_rvv10_gap_without_spin_orbit_coupling_eV": 0.72, "spin_orbit_coupling_included": true}, "fit": "1 cell of NbO₂(101) on 8 of Si(111), with [11-1] along [2-31], in 102.2 Å² and 376 atoms; the film is strained by +2.8% and −2.8% in the plane and +0.4% along its normal", "values": {"valence_offset_eV": -0.57, "conduction_offset_eV": -0.17, "shortest_distance_across_A": 1.69, "alignment": "staggered (type II), with the lower conduction edge in NbO₂ and the higher valence edge in Si"}, "standard_errors": {}, "definitions": {"valence_offset_eV": "The film's valence edge less the substrate's.", "conduction_offset_eV": "The film's conduction edge less the substrate's.", "shortest_distance_across_A": "The shortest distance between an atom of the substrate and one of the film."}, "search": ["the learned potential PET-MAD, with D3's dispersion, relaxed 32 placings, and has a work of separation of 2.03 J/m² for this one", "Si ends, before relaxing and in one cell of its face, in Si, Si at 0.8 Å", "NbO₂ ends, before relaxing and in one cell of its face, in O₂, Nb₂O₄ at 0.8 Å, Nb₂ at 1.0 Å, O₄ at 1.5 Å (the cut goes through a plane of O₃, and leaves it partly filled, with O₂)", "the far face of Si, away from the interface, is capped with hydrogen, which the count of atoms includes"], "bonding": "shortest distance across 1.69 Å (O–Si, the film's atom first); contacts within 1.17 times their covalent radii and 0.7 Å of both atoms' shortest: O–Si 3.9 per nm² at 1.69–1.71 Å, Nb–Si 7.8 per nm² at 2.79–3.09 Å", "structure": {"cell_A": [[-1.92, 9.977, 0.0], [-9.601, -3.326, 0.0], [0.0, 0.0, 67.2]], "symbols": "Si Si Si Si Si Si Si Si Si Si Si Si Si Si Si Si H Si Si Si Si Si Si Si Si Si Si Si Si Si Si Si Si H Si Si Si Si Si Si Si Si Si Si Si Si Si Si Si Si H Si Si Si Si Si Si Si Si Si Si Si Si Si Si Si Si H Si Si Si Si Si Si Si Si Si Si Si Si Si Si Si Si H Si Si Si Si Si Si Si Si Si Si Si Si Si Si Si Si H Si Si Si Si Si Si Si Si Si Si Si Si Si Si Si Si H Si Si Si Si Si Si Si Si Si Si Si Si Si Si Si Si H O O Nb O O O O Nb Nb Nb O O O O Nb O O O O Nb Nb Nb O O O O Nb Nb Nb O O O O Nb O O O O Nb Nb Nb O O O O Nb O O O O Nb O O O O Nb Nb Nb O O O O Nb O O O O Nb Nb Nb O O O O Nb Nb Nb O O O O Nb O O O O Nb Nb Nb O O O O Nb O O O O Nb O O O O Nb Nb Nb O O O O Nb O O O O Nb Nb Nb O O O O Nb Nb Nb O O O O Nb O O O O Nb Nb Nb O O O O Nb O O O O Nb O O O O Nb Nb Nb O O O O Nb O O O O Nb Nb Nb O O O O Nb Nb Nb O O O O Nb O O O O Nb Nb Nb O O O O Nb O O O O Nb O O O O Nb Nb Nb O O O O Nb O O O O Nb Nb Nb O O O O Nb Nb Nb O O O O Nb O O O O Nb Nb Nb O O O O Nb O O", "substrate_atoms": 136, "positions_from_the_learned_potential_A": [[-7.67, 0.0, 8.57], [-5.75, 1.11, 9.32], [-5.75, 1.11, 11.67], [-7.67, 2.22, 12.45], [-7.68, 2.22, 14.8], [-7.68, -0.0, 15.58], [-7.68, -0.0, 17.93], [-5.76, 1.11, 18.72], [-5.76, 1.11, 21.07], [-7.68, 2.22, 21.85], [-7.68, 2.22, 24.21], [-7.68, -0.0, 24.99], [-7.71, 0.02, 27.34], [-5.75, 1.11, 28.05], [-5.7, 1.18, 30.37], [-7.64, 2.18, 31.27], [-7.67, 0.01, 7.07], [-9.59, 3.33, 8.57], [-7.67, 4.44, 9.32], [-7.67, 4.44, 11.67], [-9.59, 5.55, 12.45], [-9.6, 5.54, 14.8], [-9.6, 3.33, 15.58], [-9.6, 3.33, 17.93], [-7.68, 4.43, 18.72], [-7.68, 4.43, 21.07], [-9.6, 5.54, 21.85], [-9.6, 5.54, 24.21], [-9.6, 3.33, 24.99], [-9.58, 3.3, 27.36], [-7.69, 4.42, 28.19], [-7.66, 4.45, 30.57], [-9.57, 5.61, 31.3], [-9.59, 3.33, 7.07], [-3.83, 0.0, 8.57], [-1.91, 1.11, 9.32], [-1.91, 1.11, 11.67], [-3.83, 2.22, 12.45], [-3.84, 2.22, 14.8], [-3.84, -0.0, 15.58], [-3.84, -0.0, 17.93], [-1.92, 1.11, 18.72], [-1.92, 1.11, 21.07], [-3.84, 2.22, 21.85], [-3.84, 2.22, 24.21], [-3.84, -0.0, 24.99], [-3.82, -0.02, 27.35], [-1.92, 1.11, 28.18], [-1.87, 1.14, 30.55], [-3.8, 2.28, 31.26], [-3.83, 0.01, 7.07], [-5.75, 3.33, 8.57], [-3.83, 4.44, 9.32], [-3.83, 4.44, 11.67], [-5.75, 5.55, 12.45], [-5.76, 5.54, 14.8], [-5.76, 3.33, 15.58], [-5.76, 3.33, 17.93], [-3.84, 4.43, 18.72], [-3.84, 4.43, 21.07], [-5.76, 5.54, 21.85], [-5.76, 5.54, 24.21], [-5.76, 3.33, 24.99], [-5.8, 3.33, 27.32], [-3.86, 4.42, 28.0], [-3.92, 4.45, 30.31], [-5.74, 5.5, 31.46], [-5.75, 3.33, 7.07], [-7.67, 6.66, 8.57], [-5.75, 7.76, 9.32], [-5.75, 7.76, 11.67], [-5.75, -1.11, 12.45], [-5.76, -1.11, 14.8], [-7.68, 6.65, 15.58], [-7.68, 6.65, 17.93], [-5.76, 7.76, 18.72], [-5.76, 7.76, 21.07], [-5.76, -1.11, 21.85], [-5.76, -1.11, 24.21], [-7.68, 6.65, 24.99], [-7.66, 6.63, 27.35], [-5.77, 7.75, 28.2], [-5.78, 7.7, 30.59], [-5.86, -1.06, 31.08], [-7.67, 6.66, 7.07], [-9.59, -3.32, 8.57], [-7.67, -2.21, 9.32], [-7.67, -2.21, 11.67], [-9.59, -1.11, 12.45], [-9.6, -1.11, 14.8], [-11.52, 6.65, 15.58], [-11.52, 6.65, 17.93], [-7.68, -2.22, 18.72], [-7.68, -2.22, 21.07], [-9.6, -1.11, 21.85], [-9.6, -1.11, 24.21], [0.0, 0.0, 24.99], [-0.03, 0.0, 27.31], [-7.7, -2.23, 27.99], [-7.75, -2.21, 30.3], [-9.55, -1.18, 31.47], [-9.59, -3.32, 7.07], [-1.91, 3.33, 8.57], [-9.59, 1.11, 9.32], [-9.59, 1.11, 11.67], [-1.91, 5.55, 12.45], [-1.92, 5.54, 14.8], [-1.92, 3.33, 15.58], [-1.92, 3.33, 17.93], [-9.6, 1.11, 18.72], [-9.6, 1.11, 21.07], [-1.92, 5.54, 21.85], [-1.92, 5.54, 24.21], [-1.92, 3.33, 24.99], [-1.9, 3.31, 27.35], [-9.61, 1.1, 28.24], [-9.62, 1.05, 30.64], [-2.03, 5.6, 31.12], [-1.91, 3.33, 7.07], [-3.83, 6.66, 8.57], [-1.91, 7.76, 9.32], [-1.91, 7.76, 11.67], [-3.83, 8.87, 12.45], [-3.84, 8.87, 14.8], [-3.84, 6.65, 15.58], [-3.84, 6.65, 17.93], [-1.92, 7.76, 18.72], [-1.92, 7.76, 21.07], [-3.84, 8.87, 21.85], [-3.84, 8.87, 24.21], [-3.84, 6.65, 24.99], [-3.86, 6.67, 27.34], [-1.9, 7.76, 28.04], [-1.86, 7.83, 30.36], [-3.82, 8.85, 31.2], [-3.83, 6.66, 7.07], [-1.56, 1.04, 60.12], [-7.33, 4.37, 60.13], [-6.58, 5.79, 59.22], [-3.06, 8.26, 59.51], [-10.2, 3.52, 59.52], [-6.92, 1.62, 59.54], [-4.44, 0.18, 59.51], [-0.82, 2.46, 59.21], [-8.47, 2.74, 59.2], [-2.69, -0.6, 59.19], [-6.94, -1.12, 58.6], [-3.09, 5.52, 58.62], [-9.48, 0.93, 58.92], [-5.63, 7.58, 58.91], [-2.12, 7.08, 58.36], [-9.53, -1.97, 57.92], [-2.45, 2.88, 58.37], [-5.68, 4.71, 57.92], [-8.21, 6.21, 58.34], [-5.97, 0.45, 58.4], [-3.96, 3.82, 57.71], [-9.73, 7.16, 57.69], [-8.17, 3.4, 57.38], [-2.41, 0.07, 57.38], [-5.05, 2.06, 57.31], [-10.79, 5.39, 57.28], [-9.18, 1.65, 56.89], [-5.22, 8.24, 56.87], [-1.53, 1.84, 56.69], [-1.23, 5.95, 56.7], [-3.56, 7.32, 56.68], [-5.09, -0.7, 56.67], [-7.4, 0.66, 56.64], [-7.28, 5.17, 56.71], [-3.59, 4.57, 55.95], [-7.45, -2.1, 55.91], [-6.36, 6.66, 55.89], [-10.11, -0.03, 55.9], [-4.52, 2.78, 55.45], [-10.44, 6.18, 55.42], [-6.42, -0.37, 55.32], [-2.93, 1.72, 55.19], [-0.63, 0.47, 55.33], [-8.75, 5.08, 55.18], [-6.36, 3.8, 55.33], [-2.63, 6.21, 55.09], [-4.99, 8.84, 54.81], [-8.78, 2.15, 54.8], [-1.73, 7.76, 54.46], [-5.56, 1.11, 54.48], [-7.89, 3.72, 54.14], [-4.29, 6.34, 54.02], [-1.71, 4.83, 54.0], [-7.97, -0.45, 53.95], [-5.72, -1.75, 53.94], [-2.18, 0.3, 53.9], [-9.7, 0.37, 53.77], [-6.07, 7.14, 53.76], [-10.02, 6.7, 53.32], [-4.26, 3.39, 53.35], [-1.17, 2.08, 53.19], [-6.94, 5.39, 53.16], [-3.36, 4.98, 52.74], [-2.97, 9.26, 52.63], [-3.63, 0.79, 52.65], [-7.0, 2.68, 52.58], [-9.25, 3.99, 52.58], [-7.26, -1.79, 52.44], [-5.36, 1.69, 52.36], [-10.92, 4.89, 52.34], [-9.34, 1.25, 51.97], [-5.52, 7.87, 51.9], [-6.25, -0.07, 51.81], [-2.43, 6.55, 51.75], [-0.84, 2.91, 51.37], [-6.39, 6.11, 51.36], [-2.6, -0.38, 51.27], [-2.51, 3.82, 51.15], [-4.76, 5.11, 51.13], [-8.13, 7.01, 51.08], [-8.8, -1.47, 51.07], [-8.42, 2.83, 50.98], [-4.82, 2.4, 50.55], [-10.59, 5.71, 50.52], [-7.51, 4.41, 50.36], [-1.75, 1.1, 50.4], [-5.68, 0.66, 49.96], [-2.05, 7.42, 49.94], [-7.65, -2.49, 49.82], [-4.12, -0.43, 49.76], [-3.78, 8.25, 49.77], [-10.06, 2.96, 49.7], [-7.47, 1.48, 49.71], [-3.86, 4.07, 49.58], [-6.2, 6.69, 49.24], [-10.04, 0.04, 49.25], [-2.96, 5.63, 48.96], [-6.79, -1.02, 48.97], [-9.13, 1.59, 48.63], [-5.52, 4.2, 48.51], [-2.94, 2.69, 48.49], [-9.21, -2.59, 48.44], [-8.88, 6.09, 48.44], [-5.34, 8.14, 48.39], [-1.34, 1.56, 48.27], [-7.31, 5.0, 48.25], [-1.65, 7.89, 47.81], [-5.49, 1.26, 47.84], [-2.4, -0.05, 47.69], [-8.17, 3.26, 47.65], [-4.59, 2.84, 47.23], [-4.21, 7.13, 47.12], [-4.87, -1.34, 47.14], [-8.23, 0.55, 47.07], [-10.48, 1.85, 47.07], [-10.41, 6.05, 46.93], [-6.6, -0.44, 46.85], [-2.55, 6.08, 46.83], [-0.97, 2.44, 46.46], [-6.75, 5.74, 46.39], [-7.49, -2.21, 46.3], [-3.66, 4.42, 46.24], [-2.07, 0.77, 45.87], [-7.63, 3.97, 45.85], [-5.75, 7.46, 45.76], [-3.75, 1.68, 45.64], [-6.0, 2.97, 45.63], [-9.36, 4.88, 45.57], [-2.35, 9.69, 45.56], [-9.65, 0.69, 45.47], [-6.05, 0.27, 45.05], [-2.23, 6.9, 45.01], [-8.74, 2.27, 44.86], [-2.99, -1.03, 44.89], [-6.92, -1.48, 44.45], [-3.29, 5.29, 44.43], [-10.81, 5.36, 44.31], [-7.27, 7.41, 44.26], [-5.02, 6.11, 44.26], [-1.69, 4.15, 44.19], [-8.7, -0.66, 44.2], [-5.1, 1.94, 44.07], [-7.44, 4.55, 43.73], [-1.67, 1.23, 43.74], [-4.19, 3.49, 43.45], [-9.95, 6.82, 43.46], [-0.76, 2.77, 43.12], [-6.76, 2.06, 43.0], [-4.18, 0.55, 42.99], [-2.76, 8.58, 42.94], [-10.11, 3.95, 42.93], [-6.57, 6.01, 42.88], [-2.57, -0.57, 42.76], [-8.54, 2.86, 42.74], [-2.88, 5.75, 42.3], [-6.73, -0.88, 42.34], [-5.55, 7.79, 42.18], [-9.41, 1.12, 42.14], [-5.83, 0.7, 41.72], [-5.44, 4.99, 41.61], [-8.02, 6.5, 41.64], [-9.46, -1.59, 41.56], [-2.11, 3.04, 41.56], [-2.04, 7.24, 41.43], [-7.83, -2.58, 41.34], [-3.79, 3.94, 41.33], [-2.2, 0.3, 40.95], [-7.98, 3.6, 40.89], [-10.64, 5.63, 40.8], [-4.89, 2.28, 40.73], [-5.22, 8.61, 40.36], [-8.86, 1.83, 40.34], [-6.99, 5.33, 40.26], [-4.98, -0.46, 40.13], [-7.23, 0.83, 40.12], [-10.59, 2.74, 40.07], [-3.58, 7.56, 40.06], [-1.28, 1.88, 39.96], [-7.28, -1.87, 39.54], [-3.46, 4.77, 39.51], [-9.98, 0.14, 39.35], [-6.14, 6.81, 39.38], [-10.07, 6.37, 38.94], [-4.52, 3.15, 38.92], [-2.44, 6.55, 38.8], [-8.51, 5.27, 38.75], [-6.25, 3.98, 38.76], [-2.92, 2.02, 38.69], [-0.33, 0.53, 38.7], [-6.33, -0.2, 38.56], [-8.68, 2.36, 38.25], [-2.9, -0.97, 38.27], [-5.44, 1.38, 37.98], [-11.12, 4.66, 37.97], [-2.04, 0.59, 37.66], [-7.97, -0.16, 37.41], [-5.33, -1.55, 37.49], [-3.96, 6.38, 37.36], [-1.72, 5.14, 37.49], [-7.84, 3.84, 37.44], [-5.69, 7.23, 37.21], [-9.77, 0.69, 37.19], [-4.06, 3.58, 36.81], [-9.8, 6.91, 36.82], [-6.77, 5.59, 36.68], [-1.03, 2.24, 36.68], [-6.96, -1.49, 36.17], [-6.83, 2.81, 36.17], [-9.14, 4.17, 36.08], [-3.01, 9.47, 36.25], [-3.37, 0.82, 36.06], [-3.0, 4.98, 35.92], [-10.95, 5.23, 35.89], [-5.01, 1.85, 35.91], [-5.26, 8.02, 35.39], [-9.15, 1.42, 35.4], [-2.17, 6.75, 35.28], [-6.08, 0.17, 35.24], [-6.42, 6.28, 34.87], [-0.65, 2.96, 34.87], [-8.19, 3.0, 34.47], [-8.02, 7.31, 34.51], [-8.41, -1.19, 34.67], [-2.3, 3.86, 34.31], [-4.57, 5.43, 34.67], [-2.26, -0.38, 34.55], [-10.47, 6.17, 34.23], [-4.78, 2.81, 34.21], [-1.42, 1.22, 34.22], [-7.24, 4.58, 34.21], [-1.78, 7.7, 33.51], [-5.44, 0.94, 33.5], [-3.96, 4.28, 33.09], [-9.68, 3.44, 33.45], [-7.31, 1.98, 32.95], [-3.84, 0.05, 33.42], [-3.49, 8.66, 32.86], [-7.74, -2.37, 33.15], [-6.39, -0.83, 32.68], [-2.62, 5.88, 32.69]], "relaxed_positions_A": [[-7.67, 0.0, 8.57], [-5.75, 1.11, 9.32], [-5.75, 1.11, 11.67], [-7.67, 2.22, 12.45], [-7.68, 2.22, 14.8], [-7.68, 0.0, 15.58], [-7.68, 0.0, 17.93], [-5.76, 1.11, 18.72], [-5.76, 1.11, 21.07], [-7.68, 2.22, 21.85], [-7.68, 2.22, 24.21], [-7.68, 0.0, 24.99], [-7.71, 0.02, 27.34], [-5.75, 1.11, 28.03], [-5.75, 1.16, 30.35], [-7.66, 2.18, 31.28], [-7.67, 0.01, 7.07], [-9.59, 3.33, 8.57], [-7.67, 4.44, 9.32], [-7.67, 4.44, 11.67], [-9.59, 5.55, 12.45], [-9.6, 5.54, 14.8], [-9.6, 3.33, 15.58], [-9.6, 3.33, 17.93], [-7.68, 4.43, 18.72], [-7.68, 4.43, 21.07], [-9.6, 5.54, 21.85], [-9.6, 5.54, 24.21], [-9.6, 3.33, 24.99], [-9.58, 3.31, 27.36], [-7.68, 4.42, 28.22], [-7.67, 4.45, 30.61], [-9.62, 5.59, 31.28], [-9.59, 3.33, 7.07], [-3.83, 0.0, 8.57], [-1.91, 1.11, 9.32], [-1.91, 1.11, 11.67], [-3.83, 2.22, 12.45], [-3.84, 2.22, 14.8], [-3.84, 0.0, 15.58], [-3.84, 0.0, 17.93], [-1.92, 1.11, 18.72], [-1.92, 1.11, 21.07], [-3.84, 2.22, 21.85], [-3.84, 2.22, 24.21], [-3.84, 0.0, 24.99], [-3.82, -0.02, 27.36], [-1.92, 1.1, 28.22], [-1.91, 1.12, 30.61], [-3.88, 2.27, 31.28], [-3.83, 0.01, 7.07], [-5.75, 3.33, 8.57], [-3.83, 4.44, 9.32], [-3.83, 4.44, 11.67], [-5.75, 5.55, 12.45], [-5.76, 5.54, 14.8], [-5.76, 3.33, 15.58], [-5.76, 3.33, 17.93], [-3.84, 4.43, 18.72], [-3.84, 4.43, 21.07], [-5.76, 5.54, 21.85], [-5.76, 5.54, 24.21], [-5.76, 3.33, 24.99], [-5.78, 3.34, 27.33], [-3.83, 4.43, 28.01], [-3.95, 4.43, 30.33], [-5.73, 5.48, 31.47], [-5.75, 3.33, 7.07], [-7.67, 6.66, 8.57], [-5.75, 7.76, 9.32], [-5.75, 7.76, 11.67], [-5.75, -1.11, 12.45], [-5.76, -1.11, 14.8], [-7.68, 6.65, 15.58], [-7.68, 6.65, 17.93], [-5.76, 7.76, 18.72], [-5.76, 7.76, 21.07], [-5.76, -1.11, 21.85], [-5.76, -1.11, 24.21], [-7.68, 6.65, 24.99], [-7.65, 6.62, 27.36], [-5.77, 7.76, 28.23], [-5.79, 7.71, 30.64], [-5.88, -1.06, 31.14], [-7.67, 6.66, 7.07], [-9.59, -3.32, 8.57], [-7.67, -2.21, 9.32], [-7.67, -2.21, 11.67], [-9.59, -1.11, 12.45], [-9.6, -1.11, 14.8], [-11.52, 6.65, 15.58], [-11.52, 6.65, 17.93], [-7.68, -2.22, 18.72], [-7.68, -2.22, 21.07], [-9.6, -1.11, 21.85], [-9.6, -1.11, 24.21], [0.0, 0.0, 24.99], [-0.02, 0.02, 27.33], [-7.67, -2.22, 28.01], [-7.79, -2.22, 30.33], [-9.57, -1.17, 31.47], [-9.59, -3.32, 7.07], [-1.91, 3.33, 8.57], [-9.59, 1.11, 9.32], [-9.59, 1.11, 11.67], [-1.91, 5.55, 12.45], [-1.92, 5.54, 14.8], [-1.92, 3.33, 15.58], [-1.92, 3.33, 17.93], [-9.6, 1.11, 18.72], [-9.6, 1.11, 21.07], [-1.92, 5.54, 21.85], [-1.92, 5.54, 24.21], [-1.92, 3.33, 24.99], [-1.89, 3.3, 27.36], [-9.61, 1.11, 28.23], [-9.63, 1.05, 30.65], [-2.04, 5.59, 31.14], [-1.91, 3.33, 7.07], [-3.83, 6.66, 8.57], [-1.91, 7.76, 9.32], [-1.91, 7.76, 11.67], [-3.83, 8.87, 12.45], [-3.84, 8.87, 14.8], [-3.84, 6.65, 15.58], [-3.84, 6.65, 17.93], [-1.92, 7.76, 18.72], [-1.92, 7.76, 21.07], [-3.84, 8.87, 21.85], [-3.84, 8.87, 24.21], [-3.84, 6.65, 24.99], [-3.87, 6.68, 27.34], [-1.91, 7.77, 28.03], [-1.9, 7.82, 30.35], [-3.82, 8.83, 31.28], [-3.83, 6.66, 7.07], [-1.54, 1.02, 60.2], [-7.31, 4.36, 60.2], [-6.56, 5.78, 59.29], [-3.05, 8.25, 59.58], [-10.18, 3.51, 59.59], [-6.9, 1.6, 59.61], [-4.42, 0.17, 59.58], [-0.8, 2.44, 59.28], [-8.45, 2.73, 59.28], [-2.67, -0.61, 59.26], [-6.92, -1.13, 58.67], [-3.07, 5.5, 58.69], [-9.46, 0.92, 58.99], [-5.61, 7.56, 58.98], [-2.1, 7.07, 58.43], [-9.51, -1.99, 57.99], [-2.44, 2.86, 58.44], [-5.66, 4.69, 57.99], [-8.19, 6.2, 58.41], [-5.95, 0.44, 58.47], [-3.94, 3.8, 57.78], [-9.71, 7.14, 57.76], [-8.16, 3.39, 57.45], [-2.4, 0.05, 57.45], [-5.03, 2.05, 57.38], [-10.78, 5.38, 57.35], [-9.17, 1.63, 56.96], [-5.2, 8.22, 56.94], [-1.51, 1.82, 56.76], [-1.21, 5.94, 56.77], [-3.54, 7.3, 56.75], [-5.07, -0.71, 56.74], [-7.38, 0.65, 56.72], [-7.26, 5.15, 56.78], [-3.57, 4.55, 56.02], [-7.44, -2.11, 55.98], [-6.34, 6.64, 55.96], [-10.1, -0.05, 55.97], [-4.5, 2.76, 55.52], [-10.42, 6.17, 55.49], [-6.4, -0.38, 55.39], [-2.91, 1.7, 55.26], [-0.62, 0.46, 55.4], [-8.73, 5.06, 55.25], [-6.34, 3.78, 55.4], [-2.61, 6.19, 55.16], [-4.97, 8.82, 54.88], [-8.76, 2.14, 54.87], [-1.71, 7.75, 54.54], [-5.54, 1.1, 54.55], [-7.87, 3.71, 54.21], [-4.27, 6.32, 54.09], [-1.69, 4.81, 54.07], [-7.96, -0.46, 54.02], [-5.71, -1.77, 54.01], [-2.16, 0.29, 53.97], [-9.69, 0.36, 53.85], [-6.06, 7.12, 53.83], [-10.0, 6.69, 53.39], [-4.24, 3.38, 53.42], [-1.15, 2.07, 53.26], [-6.92, 5.38, 53.23], [-3.34, 4.96, 52.81], [-2.96, 9.25, 52.7], [-3.61, 0.78, 52.72], [-6.98, 2.67, 52.65], [-9.23, 3.97, 52.65], [-7.24, -1.81, 52.51], [-5.35, 1.68, 52.43], [-10.9, 4.87, 52.41], [-9.32, 1.23, 52.04], [-5.5, 7.86, 51.97], [-6.23, -0.09, 51.88], [-2.41, 6.54, 51.82], [-0.82, 2.89, 51.44], [-6.37, 6.09, 51.43], [-2.58, -0.39, 51.34], [-2.49, 3.8, 51.22], [-4.75, 5.09, 51.2], [-8.11, 7.0, 51.15], [-8.78, -1.49, 51.14], [-8.4, 2.81, 51.05], [-4.8, 2.39, 50.63], [-10.57, 5.7, 50.59], [-7.49, 4.4, 50.43], [-1.74, 1.09, 50.47], [-5.67, 0.65, 50.03], [-2.04, 7.41, 50.01], [-7.64, -2.5, 49.89], [-4.1, -0.45, 49.83], [-3.77, 8.23, 49.84], [-10.04, 2.95, 49.77], [-7.45, 1.46, 49.78], [-3.84, 4.06, 49.65], [-6.19, 6.67, 49.31], [-10.02, 0.02, 49.32], [-2.94, 5.61, 49.03], [-6.78, -1.04, 49.04], [-9.11, 1.57, 48.7], [-5.5, 4.18, 48.58], [-2.93, 2.68, 48.56], [-9.19, -2.6, 48.52], [-8.86, 6.07, 48.51], [-5.32, 8.13, 48.46], [-1.32, 1.55, 48.34], [-7.29, 4.98, 48.32], [-1.63, 7.88, 47.88], [-5.48, 1.24, 47.91], [-2.38, -0.07, 47.76], [-8.16, 3.24, 47.72], [-4.57, 2.83, 47.3], [-4.19, 7.11, 47.19], [-4.85, -1.36, 47.21], [-8.21, 0.53, 47.14], [-10.46, 1.83, 47.14], [-10.39, 6.03, 47.0], [-6.58, -0.46, 46.92], [-2.54, 6.06, 46.91], [-0.95, 2.42, 46.53], [-6.73, 5.72, 46.47], [-7.47, -2.22, 46.37], [-3.64, 4.4, 46.31], [-2.05, 0.76, 45.94], [-7.61, 3.96, 45.92], [-5.74, 7.45, 45.84], [-3.73, 1.66, 45.71], [-5.98, 2.96, 45.7], [-9.34, 4.86, 45.65], [-2.33, 9.68, 45.63], [-9.63, 0.68, 45.54], [-6.03, 0.25, 45.12], [-2.21, 6.89, 45.08], [-8.73, 2.26, 44.93], [-2.97, -1.05, 44.96], [-6.9, -1.49, 44.52], [-3.27, 5.27, 44.5], [-10.79, 5.34, 44.38], [-7.25, 7.39, 44.33], [-5.0, 6.1, 44.34], [-1.67, 4.14, 44.27], [-8.68, -0.68, 44.27], [-5.08, 1.92, 44.14], [-7.42, 4.54, 43.8], [-1.65, 1.21, 43.81], [-4.18, 3.48, 43.52], [-9.93, 6.8, 43.53], [-0.74, 2.76, 43.19], [-6.74, 2.05, 43.07], [-4.16, 0.54, 43.06], [-2.74, 8.57, 43.01], [-10.09, 3.94, 43.0], [-6.55, 5.99, 42.95], [-2.55, -0.59, 42.83], [-8.52, 2.85, 42.82], [-2.87, 5.74, 42.37], [-6.71, -0.89, 42.41], [-5.53, 7.77, 42.25], [-9.39, 1.11, 42.21], [-5.81, 0.69, 41.79], [-5.42, 4.97, 41.68], [-8.0, 6.48, 41.71], [-9.45, -1.6, 41.63], [-2.09, 3.02, 41.63], [-2.02, 7.22, 41.5], [-7.81, -2.59, 41.41], [-3.77, 3.92, 41.4], [-2.18, 0.28, 41.02], [-7.96, 3.58, 40.96], [-10.62, 5.62, 40.87], [-4.88, 2.27, 40.8], [-5.21, 8.6, 40.43], [-8.84, 1.82, 40.41], [-6.97, 5.31, 40.33], [-4.96, -0.47, 40.2], [-7.21, 0.82, 40.19], [-10.58, 2.73, 40.14], [-3.57, 7.54, 40.13], [-1.26, 1.87, 40.03], [-7.27, -1.88, 39.61], [-3.44, 4.75, 39.58], [-9.96, 0.12, 39.42], [-6.12, 6.79, 39.45], [-10.05, 6.35, 39.01], [-4.5, 3.14, 38.99], [-2.42, 6.53, 38.87], [-8.49, 5.26, 38.82], [-6.23, 3.96, 38.83], [-2.91, 2.0, 38.76], [-0.32, 0.51, 38.77], [-6.31, -0.22, 38.63], [-8.62, 2.36, 38.32], [-2.92, -0.94, 38.33], [-5.4, 1.33, 38.09], [-11.1, 4.62, 38.04], [-2.0, 0.61, 37.69], [-7.82, -0.26, 37.44], [-5.45, -1.57, 37.55], [-3.95, 6.37, 37.44], [-1.67, 5.11, 37.55], [-7.83, 3.87, 37.48], [-5.67, 7.27, 37.33], [-9.69, 0.69, 37.3], [-4.01, 3.6, 36.87], [-9.74, 6.91, 36.88], [-6.72, 5.6, 36.81], [-0.96, 2.25, 36.79], [-6.89, -1.66, 35.93], [-6.74, 2.81, 36.33], [-9.11, 4.18, 36.09], [-3.01, 9.46, 36.3], [-3.31, 0.84, 36.12], [-3.0, 4.98, 35.95], [-10.93, 5.2, 35.94], [-5.04, 1.83, 35.97], [-5.22, 8.02, 35.48], [-9.04, 1.39, 35.49], [-2.16, 6.71, 35.38], [-5.99, 0.05, 35.41], [-6.34, 6.32, 34.99], [-0.61, 3.01, 34.98], [-8.03, 2.97, 34.57], [-7.94, 7.16, 34.35], [-8.41, -1.19, 34.69], [-2.2, 3.83, 34.32], [-4.56, 5.43, 34.7], [-2.24, -0.35, 34.59], [-10.48, 6.17, 34.23], [-4.69, 2.81, 34.24], [-1.36, 1.21, 34.3], [-7.11, 4.52, 34.33], [-1.65, 7.67, 33.59], [-5.47, 0.99, 33.6], [-3.88, 4.28, 33.21], [-9.58, 3.41, 33.49], [-7.28, 1.97, 32.93], [-3.82, 0.09, 33.51], [-3.46, 8.63, 32.93], [-7.71, -2.38, 33.22], [-6.38, -0.81, 32.73], [-2.55, 5.84, 32.73]], "largest_force_eV_per_A": 0.046}, "notes_on_the_results": {"warnings": ["Alone, the slab of Si has states deep in its gap, as a face that isn't fully reconstructed does. Its bare levels, the dipole and the work may therefore be far from a real surface's, and so may the line-up where the crystals hardly bond.", "Alone, the slab of NbO₂ has states deep in its gap, as a face that isn't fully reconstructed does. Its bare levels, the dipole and the work may therefore be far from a real surface's, and so may the line-up where the crystals hardly bond.", "The joined cell has next to no gap in r²SCAN, so the offsets depend on how the states there are filled."]}, "run_times": ["structure search with the learned potential PET-MAD and D3 (376 atoms): 1,024 s on 16 vCPUs (Intel Xeon).", "r²SCAN+rVV10 potentials and edges of a bulk crystal in our DFT code, 2 runs (2 to 48 atoms): 5 to 22 s each on 16 vCPUs (AMD EPYC, Intel Xeon).", "HSE06 band edges of a bulk crystal in our DFT code (2 atoms): 6 s on 16 vCPUs (Intel Xeon).", "HSE06 band edges of a bulk crystal in our DFT code (48 atoms): 22 s on 60 vCPUs (AMD EPYC).", "r²SCAN+rVV10 relaxation of a slab in our DFT code, 4 runs (136 to 376 atoms): 96 to 3,960 s each on 16 vCPUs (AMD EPYC).", "r²SCAN+rVV10 single point of a slab in our DFT code, 3 runs (136 to 376 atoms): 43 to 725 s each on 16 vCPUs (AMD EPYC)."]}